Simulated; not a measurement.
{"material": "Pmmn Cu₃Al(001) on P4/mmm Ca₃BN₃(110)", "family": "metals on semiconductors and insulators", "design": {"substrate": "Ca3BN3", "film": "Cu3Al", "fit": 1}, "method": "One abrupt interface between two stoichiometric slabs in vacuum, at 0 K, with the film strained to the substrate. Indices are on the axes of each space group's standard setting. Each crystal was relaxed beforehand in r²SCAN+rVV10 in VASP. The learned potential PET-MAD ranked its faces and endings, and with D3 chose the arrangement, and but for magnetic metals and some other magnets set the film's thinning and inner displacements and each slab's far face, which DFT holds as they are. r²SCAN+rVV10 in our DFT code (PAW, 480 eV, dipole correction) relaxed up to 6 Å on each side of the interface, and the same atoms of each slab alone, for up to three pairs of endings. The values are those of the pair with the highest work of separation less the cost of its two cuts, which is the potential's less what the bare slabs gain in DFT. Band edges are those of the unstrained bulk crystals in HSE06, plus any spin–orbit shift from r²SCAN in VASP, lined up by the atoms' potentials in each slab's middle, and followed to the interface along any field there.", "check_against_measurements": {"summary": "The barriers were compared with published measurements on 249 pairs, whatever face was measured and with a pair's two barriers related by its measured gap, and were 0.45 eV off for electrons and 0.53 for holes (root mean square), with the largest misses on wide gaps. Their differences between two substrates under one metal beat predicting none, though for electrons only narrowly without the gaps of over 5 eV, but those between two metals on one substrate didn't: they were 0.44 eV off against 0.38, though 70% of those measured at 0.2 eV or more had the right sign. The works were compared with those of 62 pairs, mostly from liquid drops on ceramics or glass and then raised by 28% (the median by which the solid metals' calculated surface energies exceed their liquids' measured surface tensions), and were 0.76 J/m² too high on average, most of all on nitrides, SiC and diamond, and their differences were worse than predicting none (1.04 against 0.54 J/m²). The dipole is unchecked. Where two metals' barriers were calculated to differ by 0.65 eV or more, the measured difference was typically a third of that, so a ranking of metals is the calculation's, and may not hold in real contacts. The 25 electron barriers that were calculated at 0.6 eV or less, with 1.5 eV or more for holes, were 0.5 eV too low on average. About a fifth of the library was added after this comparison: most of its magnets, ordered alloys and semimetals, every crystal of over 24 atoms, and those with Pr, Nd or a noble gas. Eleven electron barriers with those metals, seven of them Cr's, were then 0.77 eV off, or 0.43 without Cr on BN, which was 2.2 eV too low. Three more were stopped unfinished.", "properties": {"electron barrier": {"bar": "missed, with an error in a change of substrate of 0.63 eV, against a bar of 0.40 and 1.31 for predicting no change", "least_change_taken_as_resolved": "0.65 eV"}, "hole barrier": {"bar": "missed, with an error in a change of substrate of 0.80 eV, against a bar of 0.40 and 1.71 for predicting no change", "least_change_taken_as_resolved": "0.8 eV"}}, "failed": {"a barrier's change between two metals on one substrate": "an error of 0.44 eV, against a bar of 0.40 and 0.38 for predicting no change", "work of separation": "an error in a change of 1.04 J/m², against a bar of 0.45 and 0.54 for predicting no change"}}, "known_limit": "Against measurements of liquid metals on crystals with a gap, this method's works of separation did worse than predicting no change. They are those of ideal, clean faces, and can be many times the measured ones, above all on diamond, SiC and nitrides.", "warnings": ["Nothing tests how far the two crystals would react in time, or whether this interface could be grown. Other faces, endings or oxygen contents can give very different values."], "substrate": {"formula": "Ca3BN3", "space_group": "P4/mmm", "lattice_lengths_A": [3.545, 3.545, 8.099], "face": "(110)", "cells_in_the_ending": 1, "outer_planes_before_relaxing": "Ca₃BN₃, Ca₃BN₃ at 2.5 Å", "on_the_relaxed_bare_face": "each element's outermost atom lies at a depth of 0.0 Å for Ca, 0.0 Å for B and 0.1 Å for N", "hse06_gap_eV": 1.29, "r2scan_rvv10_gap_without_spin_orbit_coupling_eV": 0.79, "spin_orbit_coupling_included": false, "bare_ionisation_energy_eV": 2.98, "bare_electron_affinity_eV": 1.68}, "film": {"formula": "Cu3Al", "space_group": "Pmmn", "lattice_lengths_A": [4.175, 5.096, 4.498], "face": "(001)", "cells_in_the_ending": 1, "outer_planes_before_relaxing": "CuAl, Cu₂ at 0.8 Å, Cu₂ at 2.2 Å", "on_the_relaxed_bare_face": "each element's outermost atom lies at a depth of 0.0 Å for Al and 0.0 Å for Cu", "note": "The lattice lengths are the unstrained crystal's, and the bare levels the strained film's.", "bare_work_function_eV": 4.47}, "fit": "2 cells of Cu₃Al(001) on 1 of Ca₃BN₃(110), with [010] along [1-10], in 40.6 Å² and 111 atoms; the film is strained by −1.6% and −3.0% in the plane and +2.1% along its normal", "values": {"electron_barrier_eV": 0.49, "hole_barrier_eV": 0.8, "work_of_separation_J_per_m2": 1.52, "shortest_distance_across_A": 1.89, "interface_dipole_eV": 2.29}, "standard_errors": {}, "definitions": {"electron_barrier_eV": "The substrate's conduction edge less the Fermi level.", "hole_barrier_eV": "The Fermi level less the substrate's valence edge.", "work_of_separation_J_per_m2": "The energy to part the interface into two relaxed slabs, with the film still strained.", "shortest_distance_across_A": "The shortest distance between an atom of the substrate and one of the film.", "interface_dipole_eV": "How far joining raises the film's levels against the substrate's, from where a common vacuum level puts them."}, "search": ["the learned potential PET-MAD, with D3's dispersion, relaxed 32 placings of 2 pairs of endings, and has a work of separation of 1.75 J/m² for this one", "Ca₃BN₃ ends, before relaxing and in one cell of its face, in Ca₃BN₃, Ca₃BN₃ at 2.5 Å", "Cu₃Al ends, before relaxing and in one cell of its face, in CuAl, Cu₂ at 0.8 Å, Cu₂ at 2.2 Å"], "other_endings": ["in the same DFT with Cu₃Al ending in Cu₂, CuAl at 0.8 Å, CuAl at 2.3 Å, which ranks 0.22 J/m² behind: electron barrier 0.51 eV, hole barrier 0.78 eV, dipole +2.57 eV and work of separation 1.32 J/m², with a bare work function of 4.77 eV for Cu₃Al and Cu–N nearest across (its joined cell's furthest atom, of N, moved 0.57 Å)"], "bonding": "shortest distance across 1.89 Å (Al–N, the film's atom first); contacts within 1.17 times their covalent radii and 0.7 Å of both atoms' shortest: Al–N 2.5 per nm² at 1.89 Å, Cu–Ca 12.3 per nm² at 2.84–3.46 Å, Al–Ca 4.9 per nm² at 3.20 Å", "structure": {"cell_A": [[5.013, 0.0, 0.0], [0.0, 8.099, 0.0], [0.0, 0.0, 48.0]], "symbols": "Ca Ca Ca B N N N Ca Ca Ca B N N N Ca Ca Ca B N N N Ca Ca Ca B N N N Ca Ca Ca B N N N Ca Ca Ca B N N N Ca Ca Ca B N N N Ca Ca Ca B N N N Ca Ca Ca B N N N Al Cu Cu Cu Cu Cu Cu Al Al Cu Cu Cu Cu Cu Cu Al Al Cu Cu Cu Cu Cu Cu Al Al Cu Cu Cu Cu Cu Cu Al Al Cu Cu Cu Cu Cu Cu Al Al Cu Cu Cu Cu Cu Cu Al", "substrate_atoms": 63, "positions_from_the_learned_potential_A": [[0.0, 8.1, 6.86], [2.51, 2.19, 6.73], [2.51, 5.9, 6.73], [5.01, 4.04, 6.73], [2.5, 8.09, 6.84], [5.01, 2.69, 6.78], [0.0, 5.39, 6.79], [2.51, 8.1, 9.28], [0.0, 2.27, 9.24], [0.0, 5.83, 9.24], [2.51, 4.05, 9.24], [0.0, 8.1, 9.25], [2.5, 2.71, 9.25], [2.51, 5.39, 9.25], [0.0, 0.0, 11.75], [2.51, 2.25, 11.75], [2.51, 5.85, 11.75], [0.0, 4.05, 11.75], [2.51, 0.0, 11.75], [0.0, 2.7, 11.75], [0.0, 5.4, 11.75], [2.51, 0.0, 14.26], [0.0, 2.25, 14.26], [0.0, 5.85, 14.26], [2.51, 4.05, 14.26], [0.0, 0.0, 14.26], [2.51, 2.7, 14.26], [2.51, 5.4, 14.26], [0.0, 0.0, 16.76], [2.51, 2.25, 16.76], [2.51, 5.85, 16.76], [0.0, 4.05, 16.76], [2.51, 0.0, 16.76], [0.0, 2.7, 16.76], [0.0, 5.4, 16.76], [2.51, 0.0, 19.27], [0.0, 2.25, 19.27], [0.0, 5.85, 19.27], [2.51, 4.05, 19.27], [0.0, 0.0, 19.27], [2.51, 2.7, 19.27], [2.51, 5.4, 19.27], [0.0, 0.0, 21.78], [2.51, 2.25, 21.78], [2.51, 5.85, 21.78], [0.0, 4.05, 21.78], [2.51, 0.0, 21.78], [0.0, 2.7, 21.78], [0.0, 5.4, 21.78], [2.51, 8.1, 24.23], [5.01, 2.28, 24.26], [0.0, 5.82, 24.25], [2.51, 4.05, 24.28], [0.0, 0.0, 24.34], [2.5, 2.7, 24.28], [2.51, 5.4, 24.27], [0.0, 8.1, 26.7], [2.5, 2.31, 26.84], [2.51, 5.78, 26.84], [5.01, 4.05, 26.66], [2.51, 8.1, 27.01], [5.01, 2.7, 26.6], [0.0, 5.4, 26.6], [0.05, 2.03, 41.27], [2.55, 2.02, 41.24], [1.31, 8.1, 40.55], [3.8, 0.0, 40.55], [1.3, 2.02, 39.04], [3.8, 2.03, 39.04], [0.04, 0.0, 38.28], [2.55, 0.0, 38.26], [0.04, 2.03, 36.79], [2.55, 2.03, 36.8], [1.29, 0.0, 36.01], [3.8, 0.0, 36.01], [1.3, 2.03, 34.57], [3.8, 2.03, 34.57], [0.04, 0.0, 33.8], [2.54, 0.0, 33.78], [0.04, 2.01, 32.31], [2.55, 2.04, 32.3], [1.32, 8.1, 31.54], [3.77, 0.0, 31.54], [1.31, 2.01, 30.02], [3.79, 2.01, 30.0], [0.04, 8.1, 29.51], [2.54, 8.1, 28.88], [0.05, 6.08, 41.27], [2.55, 6.07, 41.24], [1.31, 4.05, 40.55], [3.8, 4.05, 40.55], [1.3, 6.07, 39.04], [3.8, 6.07, 39.04], [0.04, 4.05, 38.28], [2.55, 4.05, 38.26], [0.04, 6.08, 36.79], [2.55, 6.08, 36.8], [1.29, 4.05, 36.01], [3.8, 4.05, 36.01], [1.3, 6.08, 34.57], [3.8, 6.07, 34.57], [0.04, 4.05, 33.77], [2.55, 4.05, 33.79], [0.04, 6.09, 32.31], [2.55, 6.06, 32.3], [1.27, 4.05, 31.54], [3.83, 4.05, 31.53], [1.3, 6.09, 30.01], [3.79, 6.09, 30.0], [0.04, 4.05, 29.05], [2.55, 4.05, 29.47]], "relaxed_positions_A": [[0.0, 8.1, 6.86], [2.51, 2.19, 6.73], [2.51, 5.9, 6.73], [5.01, 4.04, 6.73], [2.5, 8.09, 6.84], [5.01, 2.69, 6.78], [0.0, 5.39, 6.79], [2.51, 8.1, 9.28], [0.0, 2.27, 9.24], [0.0, 5.83, 9.24], [2.51, 4.05, 9.24], [0.0, 8.1, 9.25], [2.5, 2.71, 9.25], [2.51, 5.39, 9.25], [0.0, 0.0, 11.75], [2.51, 2.25, 11.75], [2.51, 5.85, 11.75], [0.0, 4.05, 11.75], [2.51, 0.0, 11.75], [0.0, 2.7, 11.75], [0.0, 5.4, 11.75], [2.51, 0.0, 14.26], [0.0, 2.25, 14.26], [0.0, 5.85, 14.26], [2.51, 4.05, 14.26], [0.0, 0.0, 14.26], [2.51, 2.7, 14.26], [2.51, 5.4, 14.26], [0.0, 0.0, 16.76], [2.51, 2.25, 16.76], [2.51, 5.85, 16.76], [0.0, 4.05, 16.76], [2.51, 0.0, 16.76], [0.0, 2.7, 16.76], [0.0, 5.4, 16.76], [2.51, 0.0, 19.27], [0.0, 2.25, 19.27], [0.0, 5.85, 19.27], [2.51, 4.05, 19.27], [0.0, 0.0, 19.27], [2.51, 2.7, 19.27], [2.51, 5.4, 19.27], [0.0, 0.0, 21.78], [2.51, 2.25, 21.78], [2.51, 5.85, 21.78], [0.0, 4.05, 21.78], [2.51, 0.0, 21.78], [0.0, 2.7, 21.78], [0.0, 5.4, 21.78], [2.51, 8.1, 24.25], [5.02, 2.28, 24.26], [0.0, 5.82, 24.26], [2.51, 4.05, 24.26], [0.0, -0.0, 24.34], [2.51, 2.7, 24.25], [2.51, 5.4, 24.25], [0.01, 8.1, 26.73], [2.51, 2.31, 26.86], [2.51, 5.79, 26.86], [5.02, 4.05, 26.64], [2.51, 8.1, 27.01], [5.02, 2.7, 26.57], [0.0, 5.4, 26.57], [0.04, 2.02, 41.38], [2.54, 2.02, 41.34], [1.3, 8.1, 40.65], [3.79, -0.0, 40.65], [1.29, 2.02, 39.14], [3.79, 2.02, 39.14], [0.03, -0.0, 38.38], [2.54, -0.0, 38.36], [0.03, 2.03, 36.9], [2.53, 2.02, 36.9], [1.28, -0.0, 36.12], [3.79, 0.0, 36.12], [1.28, 2.03, 34.68], [3.78, 2.02, 34.67], [0.03, -0.0, 33.89], [2.53, -0.0, 33.85], [0.03, 2.01, 32.39], [2.53, 2.05, 32.36], [1.31, 8.1, 31.61], [3.76, -0.0, 31.61], [1.29, 2.0, 30.07], [3.77, 2.0, 30.07], [0.02, 8.1, 29.57], [2.52, 8.1, 28.9], [0.04, 6.07, 41.38], [2.54, 6.07, 41.34], [1.3, 4.05, 40.65], [3.79, 4.05, 40.65], [1.29, 6.07, 39.14], [3.79, 6.07, 39.14], [0.03, 4.05, 38.38], [2.54, 4.05, 38.36], [0.03, 6.07, 36.9], [2.53, 6.07, 36.9], [1.28, 4.05, 36.12], [3.79, 4.05, 36.12], [1.28, 6.08, 34.68], [3.78, 6.07, 34.67], [0.03, 4.05, 33.87], [2.54, 4.05, 33.87], [0.03, 6.09, 32.39], [2.53, 6.05, 32.36], [1.25, 4.05, 31.62], [3.82, 4.05, 31.62], [1.29, 6.1, 30.07], [3.77, 6.1, 30.07], [0.02, 4.05, 29.24], [2.53, 4.05, 29.55]], "largest_force_eV_per_A": 0.053}, "run_times": ["structure search with the learned potential PET-MAD and D3 (111 atoms): 257 s on 16 vCPUs (AMD EPYC).", "r²SCAN+rVV10 potentials and edges of a bulk crystal in our DFT code (7 atoms): 4 s on 16 vCPUs (AMD EPYC).", "HSE06 band edges of a bulk crystal in our DFT code (7 atoms): 16 s on 16 vCPUs (Intel Xeon).", "r²SCAN+rVV10 relaxation of a slab in our DFT code, 5 runs (48 to 111 atoms): 39 to 640 s each on 16 vCPUs (AMD EPYC, Intel Xeon).", "r²SCAN+rVV10 single point of a slab in our DFT code, 5 runs (48 to 111 atoms): 44 to 276 s each on 16 vCPUs (AMD EPYC, Intel Xeon)."]}